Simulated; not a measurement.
{"series": "Light impurities in ordered Ti₂CN, at Ti vacancies", "what_changes": "the guest", "about": "These values are gathered from the members' own records, and the series may have further members that aren't given here. A pair of members is compared in the methods that have both. The methods disagree on it if two put it in opposite orders, each by more than any stated margin, and it's otherwise too close to tell if one is within that margin. Signs are counted likewise. A percentage is null where the mean size is within the margin. Agreement between methods doesn't show that they're right.", "quantities": [{"quantity": "the static solution energy from the guest's element, with the removed atom going to its own pure element, in eV", "methods_and_checks": ["Calculated in VASP, in an ideal crystal, at r²SCAN's structures, which began from learned potentials' searches. The other methods are single points. We found no sound measurement for this sort of guest and host, so these values are unchecked."], "members": [{"member": "H", "note": "The guest's element is taken as H₂ gas.", "r²SCAN": 5.31, "r²SCAN+rVV10": 5.44, "PBEsol": 5.54, "RPBE": 5.06}, {"member": "B", "note": "The guest's element is taken as α-rhombohedral B.", "r²SCAN": 5.02, "r²SCAN+rVV10": 5.12, "PBEsol": 5.0, "RPBE": 4.55}, {"member": "O", "note": "The guest's element is taken as O₂ gas. In the lowest interstitial at least one of the host's atoms has left its own site, which may take a high barrier. The values assume that such an atom stays near, though it may go off altogether and leave the guest with a vacancy. By the quicker settings, the guest in the undisturbed crystal lies about 1.3 eV higher, and would have a higher solution energy, a stronger binding to vacancies and perhaps a lower barrier, by up to that much. That vacancy isn't a plain one: with the guest a host atom leaves its site. Its own record lists a doubt.", "r²SCAN": 2.18, "r²SCAN+rVV10": 2.22, "PBEsol": 2.11, "RPBE": 2.09}, {"member": "F", "note": "The guest's element is taken as F₂ gas. In the lowest interstitial at least one of the host's atoms has left its own site, which may take a high barrier. The values assume that such an atom stays near, though it may go off altogether and leave the guest with a vacancy. By the quicker settings, the guest in the undisturbed crystal lies about 1.6 eV higher, and would have a higher solution energy, a stronger binding to vacancies and perhaps a lower barrier, by up to that much. That vacancy isn't a plain one: with the guest a host atom leaves its site. Its own record lists a doubt.", "r²SCAN": 2.72, "r²SCAN+rVV10": 2.82, "PBEsol": 2.72, "RPBE": 2.44}, {"member": "Cl", "note": "The guest's element is taken as Cl₂ gas. In the lowest interstitial at least one of the host's atoms has left its own site, which may take a high barrier. The values assume that such an atom stays near, though it may go off altogether and leave the guest with a vacancy. By the quicker settings, the guest in the undisturbed crystal lies about 4.2 eV higher, and would have a higher solution energy, a stronger binding to vacancies and perhaps a lower barrier, by up to that much. That vacancy isn't a plain one: with the guest a host atom leaves its site. Its own record lists a doubt.", "r²SCAN": 6.59, "r²SCAN+rVV10": 6.56, "PBEsol": 6.23, "RPBE": 6.25}], "agreement": {"margin": 0.03, "all methods": {"on_each_member's_sign": {"agree": 5, "disagree": 0}, "on_each_pair's_order": {"agree": 10, "disagree": 0}}, "r²SCAN+rVV10 against r²SCAN": {"on_each_member's_sign": {"agree": 5, "disagree": 0}, "on_each_pair's_order": {"agree": 10, "disagree": 0}, "mean_difference": 0.068, "mean_absolute_difference_as_percent_of_the_mean_size": 1.8, "mean_absolute_difference_in_changes_between_members_as_percent_of_their_mean_size": 3.3}, "PBEsol against r²SCAN": {"on_each_member's_sign": {"agree": 5, "disagree": 0}, "on_each_pair's_order": {"agree": 10, "disagree": 0}, "mean_difference": -0.044, "mean_absolute_difference_as_percent_of_the_mean_size": 3.1, "mean_absolute_difference_in_changes_between_members_as_percent_of_their_mean_size": 11.0}, "RPBE against r²SCAN": {"on_each_member's_sign": {"agree": 5, "disagree": 0}, "on_each_pair's_order": {"agree": 10, "disagree": 0}, "mean_difference": -0.286, "mean_absolute_difference_as_percent_of_the_mean_size": 6.6, "mean_absolute_difference_in_changes_between_members_as_percent_of_their_mean_size": 7.4}}}, {"quantity": "the static binding energy of an interstitial guest to the vacancy, positive where they attract, in eV", "methods_and_checks": ["Calculated in VASP, in an ideal crystal, at r²SCAN's structures, which began from learned potentials' searches. The other methods are single points. We found no sound measurement for this sort of guest and host, so these values are unchecked."], "members": [{"member": "H", "r²SCAN": 1.92, "r²SCAN+rVV10": 1.95, "PBEsol": 1.89, "RPBE": 1.8}, {"member": "B", "r²SCAN": 4.31, "r²SCAN+rVV10": 4.43, "PBEsol": 4.3, "RPBE": 3.9}, {"member": "O", "note": "In the lowest interstitial at least one of the host's atoms has left its own site, which may take a high barrier. The values assume that such an atom stays near, though it may go off altogether and leave the guest with a vacancy. By the quicker settings, the guest in the undisturbed crystal lies about 1.3 eV higher, and would have a higher solution energy, a stronger binding to vacancies and perhaps a lower barrier, by up to that much. That vacancy isn't a plain one: with the guest a host atom leaves its site. Its own record lists a doubt.", "r²SCAN": 4.13, "r²SCAN+rVV10": 4.21, "PBEsol": 4.28, "RPBE": 3.97}, {"member": "F", "note": "In the lowest interstitial at least one of the host's atoms has left its own site, which may take a high barrier. The values assume that such an atom stays near, though it may go off altogether and leave the guest with a vacancy. By the quicker settings, the guest in the undisturbed crystal lies about 1.6 eV higher, and would have a higher solution energy, a stronger binding to vacancies and perhaps a lower barrier, by up to that much. That vacancy isn't a plain one: with the guest a host atom leaves its site. Its own record lists a doubt.", "r²SCAN": 3.94, "r²SCAN+rVV10": 4.02, "PBEsol": 4.17, "RPBE": 3.87}, {"member": "Cl", "note": "In the lowest interstitial at least one of the host's atoms has left its own site, which may take a high barrier. The values assume that such an atom stays near, though it may go off altogether and leave the guest with a vacancy. By the quicker settings, the guest in the undisturbed crystal lies about 4.2 eV higher, and would have a higher solution energy, a stronger binding to vacancies and perhaps a lower barrier, by up to that much. That vacancy isn't a plain one: with the guest a host atom leaves its site. Its own record lists a doubt.", "r²SCAN": 5.62, "r²SCAN+rVV10": 5.74, "PBEsol": 5.77, "RPBE": 5.36}], "agreement": {"margin": 0.03, "all methods": {"on_each_member's_sign": {"agree": 5, "disagree": 0}, "on_each_pair's_order": {"agree": 8, "disagree": 1, "too_close_to_tell": 1}}, "r²SCAN+rVV10 against r²SCAN": {"on_each_member's_sign": {"agree": 5, "disagree": 0}, "on_each_pair's_order": {"agree": 10, "disagree": 0}, "mean_difference": 0.086, "mean_absolute_difference_as_percent_of_the_mean_size": 2.2, "mean_absolute_difference_in_changes_between_members_as_percent_of_their_mean_size": 2.8}, "PBEsol against r²SCAN": {"on_each_member's_sign": {"agree": 5, "disagree": 0}, "on_each_pair's_order": {"agree": 9, "disagree": 0, "too_close_to_tell": 1}, "mean_difference": 0.098, "mean_absolute_difference_as_percent_of_the_mean_size": 2.9, "mean_absolute_difference_in_changes_between_members_as_percent_of_their_mean_size": 8.8}, "RPBE against r²SCAN": {"on_each_member's_sign": {"agree": 5, "disagree": 0}, "on_each_pair's_order": {"agree": 8, "disagree": 1, "too_close_to_tell": 1}, "mean_difference": -0.204, "mean_absolute_difference_as_percent_of_the_mean_size": 5.1, "mean_absolute_difference_in_changes_between_members_as_percent_of_their_mean_size": 10.6}}}]}